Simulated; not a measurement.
{"formula": "Bi(TeO3)F", "space_group": "Pca2_1", "property": "band gap", "method": {"name": "HSE06, without phonons or spin–orbit coupling, but for the values that name the coupling", "program": "dft", "known_error": "In our tests on 56 compounds of Tl, Pb or Bi, HSE06 without spin–orbit coupling missed the measured gap by 0.5 eV on average, and was usually too wide."}, "notes": ["HSE06's band edges were sought on its k-mesh, at points where the ground state's bands lie at or near their edges, and where its own levels pointed to a narrower gap. So a place that symmetry doesn't fix is usually taken from those bands, and is only rough.", "The change that spin–orbit coupling makes to the gap is from HSE06 made self-consistent with it.", "In our tests on 16 gaps under 4 eV, HSE06 with the coupling was 0.2 eV narrower than measured on average, and it can be 1 eV narrower in an ionic crystal.", "Coordinates of k are in the reciprocal axes of the conventional cell."], "values": {"band_gap_eV": 4.56, "gap_type": "direct", "valence_top_at": "near k = (0.2, 0.5, 0)", "conduction_bottom_at": "near k = (0.2, 0.5, 0)", "least_direct_gap_eV": 4.56, "band_gap_with_spin_orbit_eV": 4.05, "gap_type_with_spin_orbit": "indirect, but nearly direct", "least_direct_gap_with_spin_orbit_eV": 4.08}, "structure": {"cell": {"a": 6.718, "b": 7.147, "c": 7.597}, "sites": [["Bi", "4a", 0.1512, 0.1601, 0], ["Te", "4a", 0.1893, 0.6453, 0.1773], ["O", "4a", 0.0582, 0.2309, 0.7041], ["O", "4a", 0.0871, 0.4667, 0.0174], ["O", "4a", 0.2042, 0.8239, 0.5195], ["F", "4a", 0.0748, 0.1579, 0.3124]], "relaxed_in": "r²SCAN", "starting_structure": "a guess, made by putting other elements into another crystal's structure, and relaxing or resizing it with learned potentials"}, "ground_state": {"method": "r²SCAN", "program": "dft", "energy_above_hull_meV_per_atom": 0, "band_gap_eV": 3.78, "band_gap_with_spin_orbit_eV": 3.29, "magnetic_order": "none"}, "run_times": {"this_property": ["HSE06 single point with band energies, 2 runs (24 atoms, 3×3×3 k-mesh): 38 s (bands at 3 k-points) and 49 s (bands at 10 k-points) on 16 vCPUs (AMD EPYC).", "HSE06+SOC single point with band energies (24 atoms, 3×3×3 k-mesh, bands at 3 k-points): 2.5 min on 32 vCPUs (AMD EPYC).", "Together these used 1.7 vCPU-hours."]}}